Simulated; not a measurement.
{"material": "C2/c Bi₂Se₃O₁₀(100) on Cmc2₁ Y₃GaO₆(110)", "family": "junctions of semiconductors and insulators", "design": {"substrate": "Y3GaO6", "film": "Bi2Se3O10", "fit": 1}, "method": "One abrupt interface between two stoichiometric slabs in vacuum, at 0 K, with the film strained to the substrate. Indices are on the axes of each space group's standard setting. Each crystal was relaxed beforehand in r²SCAN+rVV10 in VASP. The learned potential PET-MAD ranked its faces and endings, and with D3 chose the arrangement, and but for magnetic metals and some other magnets set the film's thinning and inner displacements and each slab's far face, which DFT holds as they are. r²SCAN+rVV10 in our DFT code (PAW, 480 eV, dipole correction) relaxed up to 6 Å on each side of the interface, and the same atoms of each slab alone, for up to three pairs of endings. The values are those of the pair with the highest work of separation less the cost of its two cuts, which is the potential's less what the bare slabs gain in DFT. Band edges are those of the unstrained bulk crystals in HSE06, plus any spin–orbit shift, lined up by the atoms' potentials in each slab's middle, and followed to the interface along any field there. The spin–orbit shifts of Bi₂Se₃O₁₀ are HSE06's own, on that build. They're how far the whole zone's edges move, against the mean potential, when the coupling is turned on. The spin–orbit shifts of Y₃GaO₆ are from r²SCAN in VASP.", "check_against_measurements": {"summary": "The valence offsets were compared with published measurements on 103 pairs, whatever face was measured, and the conduction offsets on 40, many of them derived from measured gaps. They were 0.91 and 0.93 eV off (root mean square). Half of the valence offsets were within 0.38 eV, but 19 missed by over 1 eV, and the worst by 3.9 eV. Sorted afterwards, those with a face that is said to be made neutral by a partly filled plane, or with a warning of a field, did no better than predicting no change, and those with a gap of over 6 eV were about 1.2 eV off. The work and the dipole are unchecked. About a fifth of the library was added after this comparison: most of its magnets, ordered alloys and semimetals, every crystal of over 24 atoms, and those with Pr, Nd or a noble gas.", "properties": {"valence offset": {"bar": "missed, with a mean error in a change of 0.92 eV, against a bar of 0.35 and 1.76 for predicting no change", "least_change_taken_as_resolved": "0.95 eV"}, "conduction offset": {"bar": "missed, with a mean error in a change of 0.70 eV, against a bar of 0.35 and 1.42 for predicting no change", "least_change_taken_as_resolved": "0.95 eV"}}}, "known_limit": "Our DFT code often warns that a k-mesh, which is shifted off Γ, lacks the crystal's symmetry. For 107 bulk crystals with that warning, the HSE06 gaps were within 0.1 eV of VASP's. Its effect on the slabs is untested.", "warnings": ["Only those faces of Bi₂Se₃O₁₀ that have small cells were tried, so it may have one of lower energy.", "Nothing tests how far the two crystals would react in time, or whether this interface could be grown. Other faces, endings or oxygen contents can give very different values."], "caution": "Some of these results are doubtful; see the notes after them.", "substrate": {"formula": "Y3GaO6", "space_group": "Cmc2_1", "lattice_lengths_A": [8.82, 11.061, 5.396], "face": "(110)", "cells_in_the_ending": 1, "outer_planes_before_relaxing": "O, YO at 0.4 Å, GaO at 1.1 Å, YO at 1.9 Å", "on_the_relaxed_bare_face": "each element's outermost atom lies at a depth of 0.0 Å for O, 0.3 Å for Y and 0.7 Å for Ga", "hse06_gap_eV": 5.43, "r2scan_rvv10_gap_without_spin_orbit_coupling_eV": 4.34, "spin_orbit_coupling_included": true, "bare_ionisation_energy_eV": 6.37, "bare_electron_affinity_eV": 0.93}, "film": {"formula": "Bi2Se3O10", "space_group": "C2/c", "lattice_lengths_A": [15.754, 7.417, 8.029], "face": "(100)", "cells_in_the_ending": 1, "outer_planes_before_relaxing": "O, SeO at 1.2 Å, O at 1.6 Å, O at 2.7 Å (the cut goes through a plane of Se₂O₄, and leaves it partly filled, with SeO₂)", "on_the_relaxed_bare_face": "each element's outermost atom lies at a depth of 0.0 Å for O, 0.9 Å for Se and 3.4 Å for Bi", "note": "The lattice lengths are the unstrained crystal's, and the bare levels the strained film's.", "hse06_gap_eV": 4.45, "r2scan_rvv10_gap_without_spin_orbit_coupling_eV": 3.95, "spin_orbit_coupling_included": true, "bare_ionisation_energy_eV": 9.2, "bare_electron_affinity_eV": 4.75}, "fit": "2 cells of Bi₂Se₃O₁₀(100) on 3 of Y₃GaO₆(110), with [010] along [1-10], in 114.5 Å² and 360 atoms; the film is strained by +0.8% and −4.6% in the plane and +1.1% along its normal", "values": {"valence_offset_eV": -0.8, "conduction_offset_eV": -1.79, "work_of_separation_J_per_m2": 0.68, "shortest_distance_across_A": 1.83, "interface_dipole_eV": 2.03, "alignment": "staggered (type II), with the lower conduction edge in Bi₂Se₃O₁₀ and the higher valence edge in Y₃GaO₆"}, "standard_errors": {}, "definitions": {"valence_offset_eV": "The film's valence edge less the substrate's.", "conduction_offset_eV": "The film's conduction edge less the substrate's.", "work_of_separation_J_per_m2": "The energy to part the interface into two relaxed slabs, with the film still strained.", "shortest_distance_across_A": "The shortest distance between an atom of the substrate and one of the film.", "interface_dipole_eV": "How far joining raises the film's levels against the substrate's, from where a common vacuum level puts them."}, "search": ["the learned potential PET-MAD, with D3's dispersion, relaxed 32 placings, and has a work of separation of 0.76 J/m² for this one", "Y₃GaO₆ ends, before relaxing and in one cell of its face, in O, YO at 0.4 Å, GaO at 1.1 Å, YO at 1.9 Å", "Bi₂Se₃O₁₀ ends, before relaxing and in one cell of its face, in O, SeO at 1.2 Å, O at 1.6 Å, O at 2.7 Å (the cut goes through a plane of Se₂O₄, and leaves it partly filled, with SeO₂)"], "other_endings": [], "bonding": "shortest distance across 1.83 Å (Se–O, the film's atom first); contacts within 1.17 times their covalent radii and 0.7 Å of both atoms' shortest: Se–O 1.7 per nm² at 1.83–2.02 Å, O–Y 4.4 per nm² at 2.44–2.62 Å", "structure": {"cell_A": [[0.0, 7.073, 0.0], [-16.188, 0.0, 0.0], [0.0, 0.0, 57.6]], "symbols": "O Y O Ga O Y O O Y O O Y O O Y O Ga O Y O O Y O Ga O Y O O Y O O Y O O Y O Ga O Y O O Y O Ga O Y O O Y O O Y O O Y O Ga O Y O O Y O Ga O Y O O Y O O Y O O Y O Ga O Y O O Y O Ga O Y O O Y O O Y O O Y O Ga O Y O O Y O Ga O Y O O Y O O Y O O Y O Ga O Y O O Y O Ga O Y O O Y O O Y O O Y O Ga O Y O O Y O Ga O Y O O Y O O Y O O Y O Ga O Y O O Y O Ga O Y O O Y O O Y O O Y O Ga O Y O O O Se O O Se Se O O Bi Bi O O O O O O O O Bi Bi O O Se Se O O O O Se Se O O O O Se Se O O Bi Bi O O O O O O O O Bi Bi O O Se Se O O O O Se Se O O O O Se Se O O Bi Bi O O O O O O O O Bi Bi O O Se Se O O Se O O O O Se O O Se Se O O Bi Bi O O O O O O O O Bi Bi O O Se Se O O O O Se Se O O O O Se Se O O Bi Bi O O O O O O O O Bi Bi O O Se Se O O O O Se Se O O O O Se Se O O Bi Bi O O O O O O O O Bi Bi O O Se Se O O Se O O", "substrate_atoms": 180, "positions_from_the_learned_potential_A": [[-9.28, 6.77, 6.87], [-8.54, 4.75, 7.15], [-9.42, 2.82, 7.12], [-8.59, 1.25, 7.61], [-6.8, 1.38, 7.94], [-5.62, 6.66, 8.53], [-6.86, 4.74, 8.42], [-9.62, 4.93, 8.98], [-10.83, 3.0, 9.06], [-9.52, 1.09, 9.29], [-6.8, 6.8, 10.43], [-8.1, 4.8, 10.59], [-6.87, 2.92, 10.8], [-9.58, 3.19, 11.1], [-8.36, 1.34, 11.2], [-9.4, 6.39, 11.82], [-5.81, 6.58, 11.98], [-6.78, 5.1, 12.58], [-5.65, 3.15, 12.71], [-6.59, 0.84, 13.04], [-9.29, 1.51, 13.58], [-8.34, 6.28, 13.92], [-9.48, 4.33, 14.04], [-8.51, 2.85, 14.64], [-6.69, 3.04, 14.8], [-5.65, 1.02, 15.37], [-6.87, 6.24, 15.54], [-9.57, 6.53, 15.77], [-10.79, 4.61, 16.05], [-9.48, 2.59, 16.22], [-6.78, 1.34, 17.3], [-8.09, 6.38, 17.47], [-6.87, 4.47, 17.75], [-9.57, 4.76, 17.98], [-8.34, 2.9, 18.15], [-9.39, 0.88, 18.72], [-5.81, 1.08, 18.87], [-6.78, 6.67, 19.48], [-5.65, 4.72, 19.6], [-6.59, 2.41, 19.94], [-9.29, 3.09, 20.48], [-8.34, 0.78, 20.81], [-9.48, 5.9, 20.94], [-8.51, 4.43, 21.53], [-6.7, 4.6, 21.67], [-5.65, 2.6, 22.35], [-6.89, 0.75, 22.41], [-9.57, 1.0, 22.72], [-10.79, 6.18, 22.97], [-9.49, 4.19, 23.09], [-6.83, 2.83, 24.23], [-8.08, 0.9, 24.46], [-6.91, 6.05, 24.53], [-9.57, 6.28, 25.08], [-8.27, 4.37, 25.02], [-9.43, 2.53, 25.61], [-5.87, 2.65, 25.92], [-6.65, 1.06, 26.41], [-5.7, 6.2, 26.36], [-6.59, 4.21, 26.62], [-3.88, 6.77, 6.87], [-3.14, 4.75, 7.15], [-4.02, 2.82, 7.12], [-3.19, 1.25, 7.61], [-1.4, 1.38, 7.94], [-0.22, 6.66, 8.53], [-1.47, 4.74, 8.42], [-4.22, 4.93, 8.98], [-5.44, 3.0, 9.06], [-4.13, 1.09, 9.29], [-1.4, 6.8, 10.43], [-2.71, 4.8, 10.59], [-1.48, 2.92, 10.8], [-4.18, 3.19, 11.1], [-2.96, 1.34, 11.2], [-4.0, 6.39, 11.82], [-0.42, 6.58, 11.98], [-1.39, 5.1, 12.58], [-0.25, 3.15, 12.71], [-1.2, 0.84, 13.04], [-3.89, 1.51, 13.58], [-2.95, 6.28, 13.92], [-4.09, 4.33, 14.04], [-3.12, 2.85, 14.64], [-1.3, 3.04, 14.8], [-0.25, 1.02, 15.37], [-1.48, 6.24, 15.54], [-4.18, 6.53, 15.77], [-5.4, 4.61, 16.05], [-4.09, 2.59, 16.22], [-1.39, 1.34, 17.3], [-2.7, 6.38, 17.47], [-1.48, 4.47, 17.75], [-4.18, 4.76, 17.98], [-2.95, 2.9, 18.15], [-3.99, 0.88, 18.72], [-0.42, 1.08, 18.87], [-1.39, 6.67, 19.48], [-0.25, 4.72, 19.6], [-1.2, 2.41, 19.94], [-3.89, 3.09, 20.48], [-2.95, 0.78, 20.81], [-4.09, 5.9, 20.94], [-3.12, 4.42, 21.53], [-1.3, 4.6, 21.68], [-0.27, 2.58, 22.32], [-1.48, 0.72, 22.4], [-4.17, 1.03, 22.65], [-5.39, 6.21, 22.91], [-4.09, 4.18, 23.07], [-1.44, 2.84, 24.17], [-2.76, 0.93, 24.44], [-1.53, 6.07, 24.58], [-4.22, 6.31, 24.85], [-2.94, 4.37, 25.02], [-4.11, 2.51, 25.5], [-0.47, 2.61, 25.83], [-1.32, 1.09, 26.36], [-0.47, 6.22, 26.47], [-1.1, 4.16, 26.53], [-14.67, 6.77, 6.87], [-13.93, 4.75, 7.15], [-14.81, 2.82, 7.12], [-13.98, 1.25, 7.61], [-12.2, 1.38, 7.94], [-11.01, 6.66, 8.53], [-12.26, 4.74, 8.42], [-15.01, 4.93, 8.98], [-0.04, 3.0, 9.06], [-14.92, 1.09, 9.29], [-12.19, 6.8, 10.43], [-13.5, 4.8, 10.59], [-12.27, 2.92, 10.8], [-14.97, 3.19, 11.1], [-13.75, 1.34, 11.2], [-14.79, 6.39, 11.82], [-11.21, 6.58, 11.98], [-12.18, 5.1, 12.58], [-11.04, 3.15, 12.71], [-11.99, 0.84, 13.04], [-14.68, 1.51, 13.58], [-13.74, 6.28, 13.92], [-14.88, 4.33, 14.04], [-13.91, 2.85, 14.64], [-12.09, 3.04, 14.8], [-11.04, 1.02, 15.37], [-12.27, 6.24, 15.54], [-14.97, 6.53, 15.77], [-16.19, 4.61, 16.05], [-14.88, 2.59, 16.22], [-12.18, 1.34, 17.3], [-13.49, 6.38, 17.47], [-12.27, 4.47, 17.75], [-14.97, 4.76, 17.98], [-13.74, 2.9, 18.15], [-14.79, 0.88, 18.72], [-11.21, 1.08, 18.87], [-12.18, 6.67, 19.48], [-11.04, 4.72, 19.6], [-11.99, 2.41, 19.94], [-14.68, 3.09, 20.48], [-13.74, 0.78, 20.81], [-14.88, 5.9, 20.94], [-13.91, 4.43, 21.52], [-12.09, 4.6, 21.68], [-11.04, 2.58, 22.31], [-12.28, 0.74, 22.44], [-14.97, 1.0, 22.7], [-0.03, 6.19, 22.97], [-14.88, 4.2, 23.08], [-12.2, 2.91, 24.21], [-13.56, 0.91, 24.46], [-12.32, 6.03, 24.6], [-15.0, 6.27, 25.09], [-13.79, 4.37, 24.98], [-14.86, 2.51, 25.52], [-11.21, 2.62, 25.77], [-12.11, 1.17, 26.34], [-11.2, 6.36, 26.43], [-12.01, 4.11, 26.67], [-6.29, 6.99, 50.73], [-7.85, 2.18, 50.64], [-6.55, 1.39, 50.12], [-5.16, 2.31, 49.99], [-6.73, 1.21, 48.39], [-5.67, 5.17, 48.68], [-9.58, 3.93, 48.59], [-7.28, 5.51, 48.26], [-3.0, 3.29, 48.81], [-8.59, 0.21, 47.64], [-4.57, 2.0, 47.73], [-4.66, 6.31, 47.89], [-8.84, 2.81, 47.51], [-9.85, 5.19, 47.38], [-5.47, 3.98, 47.39], [-2.48, 0.44, 46.11], [-6.5, 2.1, 45.82], [-7.55, 6.75, 45.84], [-3.31, 2.93, 45.87], [-3.72, 5.55, 45.89], [-7.89, 3.81, 45.64], [-4.97, 0.29, 45.3], [-9.06, 2.1, 44.85], [-6.54, 0.68, 44.85], [-2.63, 1.73, 44.89], [-5.69, 4.9, 44.41], [-9.75, 4.74, 44.4], [-3.07, 6.57, 43.27], [-7.2, 3.22, 43.26], [-9.82, 5.66, 43.02], [-5.79, 4.02, 43.01], [-4.45, 3.1, 42.76], [-8.41, 6.46, 42.76], [-1.83, 4.77, 41.62], [-5.86, 4.93, 41.63], [-8.84, 1.84, 41.21], [-4.78, 0.72, 41.19], [-2.4, 2.21, 41.16], [-6.45, 0.45, 41.09], [-3.64, 3.88, 40.28], [-7.69, 5.79, 40.31], [-8.09, 3.01, 40.21], [-3.99, 6.62, 40.21], [-4.79, 1.97, 39.94], [-8.9, 0.59, 39.98], [-5.77, 4.15, 38.73], [-9.76, 5.55, 38.69], [-2.49, 3.12, 38.46], [-6.58, 6.57, 38.46], [-6.93, 2.24, 38.39], [-2.88, 0.34, 38.36], [-8.17, 3.92, 37.52], [-4.12, 5.68, 37.58], [-9.82, 4.3, 37.46], [-5.79, 5.4, 37.48], [-8.75, 1.36, 37.06], [-4.72, 1.21, 37.05], [-6.14, 3.03, 35.92], [-2.17, 6.76, 35.91], [-4.79, 2.12, 35.67], [-8.85, 0.48, 35.66], [-7.51, 6.63, 35.41], [-3.38, 2.93, 35.41], [-4.89, 1.24, 34.27], [-8.92, 1.39, 34.28], [-3.98, 5.45, 33.96], [-7.99, 4.37, 33.81], [-5.59, 5.75, 33.52], [-9.62, 3.97, 33.66], [-6.88, 0.51, 32.92], [-2.67, 2.26, 33.06], [-3.08, 6.6, 33.1], [-7.12, 3.19, 32.89], [-7.99, 5.61, 32.55], [-3.9, 4.17, 32.75], [-8.65, 0.95, 31.26], [-4.9, 2.21, 31.36], [-5.82, 6.92, 30.94], [-9.86, 3.23, 31.02], [-1.94, 5.79, 31.31], [-5.9, 4.2, 31.29], [-3.21, 0.51, 30.51], [-7.38, 3.02, 29.99], [-4.79, 0.97, 30.15], [-8.85, 2.19, 30.07], [-3.96, 4.95, 29.84], [-2.94, 2.94, 28.42], [-2.98, 4.54, 28.54], [-1.57, 5.4, 28.91], [-3.62, 5.31, 27.21], [-14.38, 6.99, 50.73], [-15.95, 2.18, 50.64], [-14.64, 1.39, 50.12], [-13.25, 2.31, 49.99], [-14.83, 1.21, 48.39], [-13.76, 5.17, 48.68], [-1.48, 3.93, 48.59], [-15.38, 5.51, 48.26], [-11.1, 3.29, 48.81], [-0.5, 0.21, 47.64], [-12.67, 2.0, 47.73], [-12.75, 6.31, 47.89], [-0.74, 2.81, 47.51], [-1.76, 5.19, 47.38], [-13.56, 3.98, 47.39], [-10.58, 0.44, 46.11], [-14.6, 2.1, 45.82], [-15.65, 6.75, 45.84], [-11.41, 2.93, 45.87], [-11.81, 5.55, 45.89], [-15.98, 3.81, 45.64], [-13.07, 0.29, 45.3], [-0.96, 2.1, 44.85], [-14.64, 0.68, 44.85], [-10.72, 1.73, 44.89], [-13.78, 4.9, 44.41], [-1.65, 4.74, 44.4], [-11.17, 6.57, 43.27], [-15.3, 3.22, 43.26], [-1.72, 5.66, 43.02], [-13.88, 4.02, 43.01], [-12.54, 3.1, 42.76], [-0.32, 6.46, 42.76], [-9.92, 4.77, 41.62], [-13.95, 4.93, 41.63], [-0.75, 1.84, 41.21], [-12.87, 0.72, 41.19], [-10.49, 2.21, 41.16], [-14.54, 0.45, 41.09], [-11.73, 3.88, 40.28], [-15.79, 5.79, 40.31], [-16.18, 3.01, 40.21], [-12.09, 6.62, 40.21], [-12.89, 1.97, 39.94], [-0.81, 0.59, 39.98], [-13.86, 4.15, 38.73], [-1.67, 5.55, 38.69], [-10.58, 3.12, 38.46], [-14.67, 6.57, 38.46], [-15.03, 2.24, 38.39], [-10.98, 0.34, 38.36], [-0.08, 3.92, 37.52], [-12.22, 5.68, 37.58], [-1.73, 4.3, 37.46], [-13.89, 5.4, 37.48], [-0.66, 1.36, 37.06], [-12.81, 1.21, 37.05], [-14.23, 3.03, 35.92], [-10.27, 6.76, 35.91], [-12.88, 2.12, 35.67], [-0.76, 0.48, 35.66], [-15.6, 6.63, 35.41], [-11.47, 2.93, 35.41], [-12.98, 1.24, 34.27], [-0.83, 1.39, 34.28], [-12.0, 5.36, 33.8], [-15.97, 4.27, 33.84], [-13.64, 5.73, 33.65], [-1.47, 4.0, 33.75], [-14.83, 0.4, 32.91], [-10.82, 2.23, 32.95], [-11.22, 6.4, 32.67], [-15.25, 3.07, 32.89], [-16.04, 5.53, 32.6], [-12.18, 3.94, 32.8], [-0.68, 0.61, 31.34], [-13.02, 1.95, 31.36], [-13.88, 6.68, 30.95], [-1.62, 3.05, 31.12], [-10.19, 5.73, 30.78], [-14.04, 3.87, 31.04], [-11.37, 0.43, 30.06], [-15.5, 2.4, 29.98], [-13.05, 0.77, 30.01], [-0.9, 1.87, 30.1], [-12.05, 4.76, 30.26], [-13.19, 3.24, 28.77], [-12.19, 4.53, 28.47], [-10.51, 4.99, 28.38], [-13.04, 5.89, 28.06]], "relaxed_positions_A": [[-9.28, 6.77, 6.87], [-8.54, 4.75, 7.15], [-9.42, 2.82, 7.12], [-8.59, 1.25, 7.61], [-6.8, 1.38, 7.94], [-5.62, 6.66, 8.53], [-6.86, 4.74, 8.42], [-9.62, 4.93, 8.98], [-10.83, 3.0, 9.06], [-9.52, 1.09, 9.29], [-6.8, 6.8, 10.43], [-8.1, 4.8, 10.59], [-6.87, 2.92, 10.8], [-9.58, 3.19, 11.1], [-8.36, 1.34, 11.2], [-9.4, 6.39, 11.82], [-5.81, 6.58, 11.98], [-6.78, 5.1, 12.58], [-5.65, 3.15, 12.71], [-6.59, 0.84, 13.04], [-9.29, 1.51, 13.58], [-8.34, 6.28, 13.92], [-9.48, 4.33, 14.04], [-8.51, 2.85, 14.64], [-6.69, 3.04, 14.8], [-5.65, 1.02, 15.37], [-6.87, 6.24, 15.54], [-9.57, 6.53, 15.77], [-10.79, 4.61, 16.05], [-9.48, 2.59, 16.22], [-6.78, 1.34, 17.3], [-8.09, 6.38, 17.47], [-6.87, 4.47, 17.75], [-9.57, 4.76, 17.98], [-8.34, 2.9, 18.15], [-9.39, 0.88, 18.72], [-5.81, 1.08, 18.87], [-6.78, 6.67, 19.48], [-5.65, 4.72, 19.6], [-6.59, 2.41, 19.94], [-9.29, 3.09, 20.48], [-8.34, 0.78, 20.81], [-9.48, 5.9, 20.94], [-8.52, 4.42, 21.53], [-6.71, 4.61, 21.69], [-5.66, 2.6, 22.3], [-6.89, 0.75, 22.42], [-9.58, 1.0, 22.71], [-10.79, 6.19, 22.96], [-9.49, 4.18, 23.1], [-6.81, 2.82, 24.23], [-8.07, 0.9, 24.44], [-6.9, 6.05, 24.55], [-9.55, 6.28, 25.04], [-8.26, 4.36, 24.99], [-9.41, 2.51, 25.6], [-5.87, 2.63, 25.92], [-6.64, 1.04, 26.44], [-5.69, 6.19, 26.36], [-6.56, 4.21, 26.62], [-3.88, 6.77, 6.87], [-3.14, 4.75, 7.15], [-4.02, 2.82, 7.12], [-3.19, 1.25, 7.61], [-1.4, 1.38, 7.94], [-0.22, 6.66, 8.53], [-1.47, 4.74, 8.42], [-4.22, 4.93, 8.98], [-5.44, 3.0, 9.06], [-4.13, 1.09, 9.29], [-1.4, 6.8, 10.43], [-2.71, 4.8, 10.59], [-1.48, 2.92, 10.8], [-4.18, 3.19, 11.1], [-2.96, 1.34, 11.2], [-4.0, 6.39, 11.82], [-0.42, 6.58, 11.98], [-1.39, 5.1, 12.58], [-0.25, 3.15, 12.71], [-1.2, 0.84, 13.04], [-3.89, 1.51, 13.58], [-2.95, 6.28, 13.92], [-4.09, 4.33, 14.04], [-3.12, 2.85, 14.64], [-1.3, 3.04, 14.8], [-0.25, 1.02, 15.37], [-1.48, 6.24, 15.54], [-4.18, 6.53, 15.77], [-5.4, 4.61, 16.05], [-4.09, 2.59, 16.22], [-1.39, 1.34, 17.3], [-2.7, 6.38, 17.47], [-1.48, 4.47, 17.75], [-4.18, 4.76, 17.98], [-2.95, 2.9, 18.15], [-3.99, 0.88, 18.72], [-0.42, 1.08, 18.87], [-1.39, 6.67, 19.48], [-0.25, 4.72, 19.6], [-1.2, 2.41, 19.94], [-3.89, 3.09, 20.48], [-2.95, 0.78, 20.81], [-4.09, 5.9, 20.94], [-3.12, 4.42, 21.51], [-1.3, 4.61, 21.71], [-0.27, 2.59, 22.31], [-1.49, 0.74, 22.45], [-4.17, 1.03, 22.65], [-5.41, 6.21, 22.89], [-4.12, 4.18, 23.04], [-1.42, 2.88, 24.23], [-2.77, 0.92, 24.42], [-1.52, 6.01, 24.62], [-4.22, 6.32, 24.82], [-3.02, 4.37, 24.94], [-4.1, 2.49, 25.49], [-0.52, 2.6, 25.88], [-1.3, 1.06, 26.4], [-0.49, 6.22, 26.47], [-1.37, 4.1, 26.73], [-14.67, 6.77, 6.87], [-13.93, 4.75, 7.15], [-14.81, 2.82, 7.12], [-13.98, 1.25, 7.61], [-12.2, 1.38, 7.94], [-11.01, 6.66, 8.53], [-12.26, 4.74, 8.42], [-15.01, 4.93, 8.98], [-0.04, 3.0, 9.06], [-14.92, 1.09, 9.29], [-12.19, 6.8, 10.43], [-13.5, 4.8, 10.59], [-12.27, 2.92, 10.8], [-14.97, 3.19, 11.1], [-13.75, 1.34, 11.2], [-14.79, 6.39, 11.82], [-11.21, 6.58, 11.98], [-12.18, 5.1, 12.58], [-11.04, 3.15, 12.71], [-11.99, 0.84, 13.04], [-14.68, 1.51, 13.58], [-13.74, 6.28, 13.92], [-14.88, 4.33, 14.04], [-13.91, 2.85, 14.64], [-12.09, 3.04, 14.8], [-11.04, 1.02, 15.37], [-12.27, 6.24, 15.54], [-14.97, 6.53, 15.77], [-16.19, 4.61, 16.05], [-14.88, 2.59, 16.22], [-12.18, 1.34, 17.3], [-13.49, 6.38, 17.47], [-12.27, 4.47, 17.75], [-14.97, 4.76, 17.98], [-13.74, 2.9, 18.15], [-14.79, 0.88, 18.72], [-11.21, 1.08, 18.87], [-12.18, 6.67, 19.48], [-11.04, 4.72, 19.6], [-11.99, 2.41, 19.94], [-14.68, 3.09, 20.48], [-13.74, 0.78, 20.81], [-14.88, 5.9, 20.94], [-13.91, 4.43, 21.51], [-12.1, 4.62, 21.7], [-11.04, 2.59, 22.27], [-12.29, 0.75, 22.46], [-14.98, 1.0, 22.73], [-0.03, 6.19, 22.96], [-14.88, 4.21, 23.08], [-12.21, 2.92, 24.2], [-13.56, 0.93, 24.47], [-12.31, 6.08, 24.62], [-15.01, 6.28, 25.12], [-13.76, 4.4, 24.95], [-14.91, 2.62, 25.6], [-11.18, 2.62, 25.74], [-12.11, 1.19, 26.35], [-11.15, 6.41, 26.41], [-11.94, 4.14, 26.63], [-6.14, 6.93, 50.61], [-7.71, 2.12, 50.53], [-6.4, 1.33, 50.0], [-5.01, 2.25, 49.87], [-6.59, 1.15, 48.27], [-5.53, 5.11, 48.56], [-9.43, 3.87, 48.47], [-7.14, 5.45, 48.15], [-2.86, 3.23, 48.69], [-8.45, 0.15, 47.52], [-4.43, 1.94, 47.61], [-4.51, 6.25, 47.77], [-8.69, 2.75, 47.39], [-9.71, 5.13, 47.26], [-5.33, 3.92, 47.27], [-2.34, 0.38, 45.99], [-6.36, 2.04, 45.7], [-7.41, 6.69, 45.72], [-3.17, 2.87, 45.75], [-3.58, 5.49, 45.77], [-7.75, 3.75, 45.52], [-4.83, 0.23, 45.19], [-8.91, 2.04, 44.73], [-6.4, 0.62, 44.73], [-2.48, 1.67, 44.78], [-5.54, 4.84, 44.29], [-9.6, 4.68, 44.28], [-2.93, 6.51, 43.15], [-7.06, 3.16, 43.14], [-9.67, 5.6, 42.9], [-5.64, 3.96, 42.89], [-4.3, 3.04, 42.64], [-8.26, 6.4, 42.64], [-1.68, 4.71, 41.5], [-5.72, 4.87, 41.51], [-8.7, 1.78, 41.09], [-4.63, 0.66, 41.07], [-2.25, 2.15, 41.04], [-6.3, 0.39, 40.98], [-3.5, 3.82, 40.16], [-7.55, 5.73, 40.19], [-7.94, 2.95, 40.09], [-3.85, 6.56, 40.09], [-4.65, 1.91, 39.82], [-8.76, 0.53, 39.86], [-5.62, 4.09, 38.61], [-9.62, 5.49, 38.57], [-2.34, 3.06, 38.34], [-6.44, 6.51, 38.34], [-6.79, 2.18, 38.27], [-2.74, 0.28, 38.24], [-8.03, 3.86, 37.41], [-3.98, 5.62, 37.46], [-9.68, 4.24, 37.34], [-5.65, 5.34, 37.36], [-8.61, 1.3, 36.94], [-4.57, 1.15, 36.93], [-5.99, 2.97, 35.8], [-2.03, 6.7, 35.79], [-4.64, 2.06, 35.55], [-8.71, 0.42, 35.54], [-7.37, 6.57, 35.29], [-3.23, 2.87, 35.29], [-4.75, 1.18, 34.15], [-8.78, 1.33, 34.16], [-3.89, 5.42, 33.8], [-7.82, 4.34, 33.63], [-5.5, 5.7, 33.32], [-9.45, 3.91, 33.52], [-6.75, 0.47, 32.69], [-2.51, 2.21, 32.92], [-2.99, 6.55, 32.94], [-6.97, 3.18, 32.68], [-7.89, 5.61, 32.4], [-3.78, 4.11, 32.61], [-8.51, 0.88, 31.09], [-4.76, 2.13, 31.22], [-5.67, 6.87, 30.71], [-9.68, 3.17, 30.87], [-1.91, 5.65, 31.05], [-5.63, 4.14, 31.06], [-3.06, 0.44, 30.34], [-7.2, 2.92, 29.84], [-4.62, 0.93, 29.96], [-8.69, 2.13, 29.91], [-3.61, 4.8, 29.72], [-2.83, 2.75, 28.42], [-2.65, 4.36, 28.26], [-1.35, 5.39, 28.8], [-3.58, 5.22, 27.16], [-14.24, 6.93, 50.61], [-15.8, 2.12, 50.53], [-14.5, 1.33, 50.0], [-13.11, 2.25, 49.87], [-14.68, 1.15, 48.27], [-13.62, 5.11, 48.56], [-1.34, 3.87, 48.47], [-15.23, 5.45, 48.15], [-10.95, 3.23, 48.69], [-0.35, 0.15, 47.52], [-12.52, 1.94, 47.61], [-12.61, 6.25, 47.77], [-0.6, 2.75, 47.39], [-1.61, 5.13, 47.26], [-13.42, 3.92, 47.27], [-10.43, 0.38, 45.99], [-14.45, 2.04, 45.7], [-15.5, 6.69, 45.72], [-11.26, 2.87, 45.75], [-11.67, 5.49, 45.77], [-15.84, 3.75, 45.52], [-12.92, 0.23, 45.19], [-0.82, 2.04, 44.73], [-14.49, 0.62, 44.73], [-10.58, 1.67, 44.78], [-13.64, 4.84, 44.29], [-1.51, 4.68, 44.28], [-11.02, 6.51, 43.15], [-15.15, 3.16, 43.14], [-1.58, 5.6, 42.9], [-13.74, 3.96, 42.89], [-12.4, 3.04, 42.64], [-0.17, 6.4, 42.64], [-9.78, 4.71, 41.5], [-13.81, 4.87, 41.51], [-0.6, 1.78, 41.09], [-12.72, 0.66, 41.07], [-10.34, 2.15, 41.04], [-14.4, 0.39, 40.98], [-11.59, 3.82, 40.16], [-15.64, 5.73, 40.19], [-16.03, 2.95, 40.09], [-11.94, 6.56, 40.09], [-12.74, 1.91, 39.82], [-0.67, 0.53, 39.86], [-13.72, 4.09, 38.61], [-1.53, 5.49, 38.57], [-10.43, 3.06, 38.34], [-14.53, 6.51, 38.34], [-14.88, 2.18, 38.27], [-10.83, 0.28, 38.24], [0.06, 3.86, 37.41], [-12.07, 5.62, 37.46], [-1.58, 4.24, 37.34], [-13.74, 5.34, 37.36], [-0.51, 1.3, 36.94], [-12.67, 1.15, 36.93], [-14.09, 2.97, 35.8], [-10.12, 6.7, 35.79], [-12.74, 2.06, 35.55], [-0.61, 0.42, 35.54], [-15.46, 6.57, 35.29], [-11.33, 2.87, 35.29], [-12.84, 1.18, 34.15], [-0.69, 1.33, 34.16], [-11.85, 5.31, 33.71], [-15.85, 4.22, 33.74], [-13.49, 5.68, 33.57], [-1.35, 3.94, 33.67], [-14.73, 0.32, 32.77], [-10.67, 2.19, 32.78], [-11.08, 6.35, 32.58], [-15.13, 2.99, 32.81], [-15.88, 5.45, 32.49], [-12.04, 3.89, 32.7], [-0.54, 0.56, 31.24], [-12.89, 1.9, 31.28], [-13.77, 6.65, 30.83], [-1.45, 3.0, 31.03], [-10.06, 5.7, 30.67], [-13.92, 3.82, 30.97], [-11.24, 0.41, 29.98], [-15.34, 2.36, 29.87], [-12.92, 0.74, 29.91], [-0.73, 1.79, 30.01], [-11.91, 4.72, 30.2], [-13.08, 3.22, 28.72], [-12.08, 4.52, 28.42], [-10.4, 5.01, 28.32], [-12.95, 5.9, 28.07]], "largest_force_eV_per_A": 0.065}, "notes_on_the_results": {"warnings": ["Bi₂Se₃O₁₀'s bare levels, and so the dipole, are those of its partly filled plane, and may be far from a real surface's. So may the line-up, where the crystals hardly bond.", "The joined cell has rearranged, moving an atom of O in Bi₂Se₃O₁₀ by 2.7 Å, and another search could end elsewhere.", "Alone, the slab of Bi₂Se₃O₁₀ has rearranged, moving an atom of O by 2.3 Å, much as in the joined cell. Its bare levels are that slab's, and the work is measured against it.", "The comparison with measurements had no search of the whole zone, and took every spin–orbit shift from r²SCAN, so it doesn't test how the edges of Bi₂Se₃O₁₀ are found here."]}, "run_times": ["structure search with the learned potential PET-MAD and D3 (360 atoms): 2,286 s on 16 vCPUs (AMD EPYC).", "r²SCAN+rVV10 potentials and edges of a bulk crystal in our DFT code, 2 runs (20 to 30 atoms): 9 to 12 s each on 16 vCPUs (AMD EPYC).", "HSE06 band edges of a bulk crystal in our DFT code, 2 runs (20 to 30 atoms): 7 to 10 s each on 60 vCPUs (AMD EPYC).", "r²SCAN+rVV10 relaxation of a slab in our DFT code, 4 runs (180 to 360 atoms): 152 to 3,902 s each on 16 vCPUs (AMD EPYC, Intel Xeon).", "r²SCAN+rVV10 single point of a slab in our DFT code (360 atoms): 606 s on 60 vCPUs (Intel Xeon).", "r²SCAN+rVV10 single point of a slab in our DFT code, 2 runs (180 atoms): 240 to 406 s each on 16 vCPUs (Intel Xeon).", "HSE06 band edges of Y₃GaO₆, at listed points and over the zone, in our DFT code (20 atoms): 13 s on 16 vCPUs (AMD EPYC).", "HSE06 band edges of Bi₂Se₃O₁₀, at listed points and over the zone, in our DFT code (30 atoms): 31 s on 16 vCPUs (Intel Xeon).", "HSE06 band edges of Bi₂Se₃O₁₀ over the zone, without and with spin–orbit coupling, each started from r²SCAN, in our DFT code (30 atoms): 659 s on 16 vCPUs (Intel Xeon)."]}